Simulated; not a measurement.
{"property": "local vibrational modes of a defect", "host": "α-quartz SiO₂", "formula": "SiO2", "defect": "C on a site of Si paired with F on a site of O", "symbol": "C_Si–F_O", "charge": "-1", "space_group_of_the_host": "P3_221", "series": ["Local modes of C on a site of Si paired with another defect, in α-quartz SiO₂", "Local modes of C_Si–F_O in α-quartz SiO₂, by charge", "Local modes of C_Si–F_O(-1) across hosts"], "method": "Every value is calculated by DFT, and not measured, in the plane-wave PAW program VASP 6.6.1, and is in the meta-GGA r²SCAN unless it's under another method's name. The cell has 72 sites, on the lattice of r²SCAN in our DFT code, with one mean-value k-point, a cutoff of 500 eV and the PAW files C_GW_new, F_GW_new, O_GW_new and Si. Its charge has a uniform background, and its forces no correction for that. Each run began with a rough one in PBEsol, from neutral atoms, whose mismatch in charge can set off a BRMIX warning there. The form and spin that it starts from were the lowest at this charge in HSE06, in a search of many sites, shapes and spins in our DFT code, on an earlier build, in which this charge is stable for some Fermi levels. That leaves out states whose carrier spreads into the host's bands. Such a search misses a lower form in about 4% of cases. r²SCAN relaxed that start, and moved each light atom (C#1 and F#2) by ±0.02 Å along three axes. The other force constants began as the perfect supercell's in r²SCAN, with guessed springs for new bonds. Those that a local mode needs were then calculated, by further moves along it, until at least 95% of it lay along calculated moves. That analysis is by our own code. To compare methods, the screened hybrid HSE06 and the GGAs PBEsol and RPBE were each set to relax the defect in that cell, and to move it there along the highest of those modes, up to three (only the highest of a degenerate set), allowing for a small change in their shape. All keep that one lattice. Each method's own would change its values. There is no dispersion term, spin–orbit coupling, temperature or zero-point expansion of the lattice.", "lab_check": "For modes of heavier atoms, r²SCAN passed a check against 45 measured lines in semiconductors, with none in an oxide. It found no mode for one. Its harmonic values of the rest were 2.0% off on average and 9% at worst, and its changes between defects in one host were 8% off, with the right sign in 269 of the 270 that were over 3%. HSE06 was about 2% off, and PBEsol and RPBE 3 to 4% too low. Over both H and heavier atoms, 45 isotope shifts were 4.6% off. Most of the measured lines were read in abstracts, reviews and tables, and no mode in a gap of the host's bands was among them.", "known_error": "In 95 defects in oxides, nitrides and other crystals with wide gaps, a cell of about twice this size changed local modes by 0.5% on average and 2.6% at most, but for one that relaxed otherwise. A 2×2×2 k-mesh changed those of about 120 defects by 0.2% on average and 3% at most. Harder PAW files at 950 eV changed 115 defects' modes by 0.5% on average and 7% at most. Moving every atom changed three defects' by at most 0.2%. A mode near a band's edge can count as local in one cell and not in another, and one can be missed if it's weakly localised, above all in a gap, or if it lies mostly on a displaced neighbour. Under 1,000 cm⁻¹ HSE06's values, which come from its forces, are now and then rough. ", "definitions": "A local mode here lies outside the perfect crystal's phonon bands (over 1% above their top, or in a gap and 2.5% clear of them), and has at least 30% of its kinetic energy on the light atoms and their neighbours. The defect's other atoms may have modes of their own, which are given apart, and only where they were calculated and lie over 2% above the bands. The point group is that of the atoms within about 3 Å of the defect, to 0.05 Å. Modes that it makes degenerate are given as one, at their mean, since the cell's shape and its k-points can split them, and can lower the point group too. Wavenumbers are harmonic unless they're called anharmonic, and are for each element's commonest isotope. Whether a mode shows in infrared absorption or Raman scattering isn't calculated. A light atom's force constants and own wavenumbers are with every other atom held, along its three principal axes, and aren't lines of a spectrum. Its quartiles are those of the wavenumbers among which its kinetic energy along that axis is shared once all atoms move. Inside the host's bands these are rough, since they rest mostly on the perfect crystal's force constants, and are no sharp lines. A small v is a vacancy.", "notes": ["HSE06 gave no result. Its relaxation stopped with forces of 0.07 eV/Å."], "structure_in_r²SCAN": {"shape": "One C lies 0.38 Å from a 4-fold site of Si, with 3 O at 1.40 to 1.46 Å and 1 Si at 2.15 Å. One F lies between the sites, with 1 Si at 1.66 Å. A 2-fold site of O is empty, 1.33 Å from the C and 1.26 Å from the F. Those two atoms are 2.44 Å apart.", "point_group": "C1", "atoms_Å": {"C#1": "0.000 0.000 0.000", "F#2": "-0.956 -1.129 -1.935", "O#3": "0.977 0.505 0.864", "O#4": "-0.335 1.145 -0.765", "O#5": "-1.149 -0.359 0.827", "Si#6": "0.510 -1.609 -1.334", "O#7": "-2.082 3.178 -0.588", "Si#8": "-1.386 2.072 -1.548", "Si#9": "2.160 0.057 1.854", "Si#10": "-2.478 0.016 1.678"}, "largest_force_left_eV/Å": 0.01}, "electrons_in_r²SCAN": {"net_spin_μB": 0, "least_gap_within_one_spin_at_the_k_point_eV": 5.38, "energies_of_other_net_spins_above_it_unrelaxed_eV": {"2 μB": 5.84}}, "top_of_the_host's_phonon_bands_in_r²SCAN": "1226 cm⁻¹, from the force constants of a perfect cell of 144 sites. Those lack the long-range field of the longest longitudinal optical waves, which may lie higher, or in a gap. Without that field a gap among the optical bands can also close, and a mode in it then isn't listed.", "local_modes": [{"r²SCAN_wavenumber_cm⁻¹": 992, "degeneracy": 1, "lies": "in the gap between the host's phonon bands, from 861 to 1062 cm⁻¹", "shares_of_its_kinetic_energy": {"O#4": 0.32, "O#3": 0.21, "C#1": 0.13, "Si#8": 0.09, "Si#9": 0.05}, "moves_for_a_longest_of_1": {"C#1": "-0.46 0.06 -0.59", "F#2": "0.04 0.00 0.04", "O#3": "0.62 0.04 0.53", "O#4": "0.51 -0.66 0.55", "O#7": "0.04 -0.11 -0.12", "Si#8": "-0.24 0.25 -0.22", "Si#9": "-0.21 0.00 -0.20"}, "changes_of_bonds_with_those_moves": {"C#1–O#3": 1.44, "C#1–O#4": -1.42, "C#1–Si#6": -0.23}, "isotopes_in_r²SCAN": [{"change": "¹³C in place of ¹²C at C#1", "wavenumber_cm⁻¹": 988, "shift_cm⁻¹": -4.4}], "by_method_cm⁻¹": {"r²SCAN": 992, "PBEsol": 993, "RPBE": 954}, "methods'_range_as_%_of_their_mean": 3.9}, {"r²SCAN_wavenumber_cm⁻¹": 937, "degeneracy": 1, "lies": "in the gap between the host's phonon bands, from 861 to 1062 cm⁻¹", "shares_of_its_kinetic_energy": {"C#1": 0.36, "O#3": 0.18, "O#5": 0.16, "Si#9": 0.12, "Si#10": 0.05, "O#4": 0.05}, "moves_for_a_longest_of_1": {"C#1": "0.01 0.79 0.61", "O#3": "0.40 -0.37 0.27", "O#4": "-0.20 -0.04 -0.24", "O#5": "0.42 -0.14 -0.36", "Si#6": "0.00 -0.08 -0.06", "Si#8": "0.09 -0.09 0.06", "Si#9": "-0.27 0.10 -0.23", "Si#10": "-0.22 0.01 0.12"}, "changes_of_bonds_with_those_moves": {"C#1–O#3": -0.36, "C#1–O#4": -0.16, "C#1–O#5": -0.64, "C#1–Si#6": 1.06}, "direction_of_C#1's_move": "52° from the c axis", "isotopes_in_r²SCAN": [{"change": "¹³C in place of ¹²C at C#1", "wavenumber_cm⁻¹": 931, "shift_cm⁻¹": -5.5}], "by_method_cm⁻¹": {"r²SCAN": 937, "PBEsol": 905, "RPBE": 893}, "methods'_range_as_%_of_their_mean": 4.8}, {"r²SCAN_wavenumber_cm⁻¹": 925, "degeneracy": 1, "lies": "in the gap between the host's phonon bands, from 861 to 1062 cm⁻¹", "shares_of_its_kinetic_energy": {"O#5": 0.38, "C#1": 0.25, "Si#10": 0.22, "O#4": 0.03, "O#3": 0.02}, "moves_for_a_longest_of_1": {"C#1": "0.18 0.69 0.58", "F#2": "-0.05 -0.01 -0.04", "O#3": "0.09 -0.17 -0.13", "O#4": "0.15 -0.23 0.02", "O#5": "-0.89 -0.07 0.46", "Si#6": "0.05 -0.01 -0.04", "O#7": "0.01 -0.05 -0.05", "Si#8": "-0.04 0.05 -0.06", "Si#9": "-0.10 0.06 -0.09", "Si#10": "0.47 -0.05 -0.32"}, "changes_of_bonds_with_those_moves": {"C#1–O#3": -0.82, "C#1–O#4": -0.43, "C#1–O#5": 0.95, "C#1–Si#6": 0.89}, "direction_of_C#1's_move": "51° from the c axis", "isotopes_in_r²SCAN": [{"change": "¹³C in place of ¹²C at C#1", "wavenumber_cm⁻¹": 908, "shift_cm⁻¹": -17.5}], "by_method_cm⁻¹": {"r²SCAN": 925, "PBEsol": 922, "RPBE": 882}, "methods'_range_as_%_of_their_mean": 4.7}], "light_atoms_in_r²SCAN": [{"atom": "C#1", "neighbours_Å": {"O#3": 1.398, "O#4": 1.417, "O#5": 1.46, "Si#6": 2.151}, "principal_axes": [{"axis": "0.09 0.73 0.68", "force_constant_eV/Å²": 36.3, "own_wavenumber_cm⁻¹": 907, "quartiles_cm⁻¹": [930, 940, 940]}, {"axis": "0.73 -0.51 0.45", "force_constant_eV/Å²": 31.8, "own_wavenumber_cm⁻¹": 849, "quartiles_cm⁻¹": [880, 880, 880]}, {"axis": "0.68 0.45 -0.58", "force_constant_eV/Å²": 21.3, "own_wavenumber_cm⁻¹": 694, "quartiles_cm⁻¹": [590, 760, 780]}]}, {"atom": "F#2", "neighbours_Å": {"Si#6": 1.655}, "principal_axes": [{"axis": "-0.88 0.31 -0.37", "force_constant_eV/Å²": 24.6, "own_wavenumber_cm⁻¹": 593, "quartiles_cm⁻¹": [410, 590, 700]}, {"axis": "0.07 0.84 0.54", "force_constant_eV/Å²": 8.77, "own_wavenumber_cm⁻¹": 354, "quartiles_cm⁻¹": [230, 340, 410]}, {"axis": "0.47 0.45 -0.75", "force_constant_eV/Å²": 2.61, "own_wavenumber_cm⁻¹": 193, "quartiles_cm⁻¹": [90, 130, 190]}]}], "bonds_by_method_Å": {"mean from C#1 to O#3 and O#4": {"r²SCAN": 1.408, "PBEsol": 1.404, "RPBE": 1.417}, "F#2–Si#6": {"r²SCAN": 1.655, "PBEsol": 1.669, "RPBE": 1.669}}, "host_crystal": {"primitive_cell_Å": ["4.9192 0.0000 0.0000", "-2.4596 4.2602 0.0000", "0.0000 0.0000 5.4160"], "supercell_matrices": {"72 sites": [[-1, -2, -1], [1, 2, -1], [2, 0, -1]]}}, "run_times": ["r²SCAN relaxation, force constants and local modes, in VASP, in the small cell (72 atoms): 6,798 s on 16 vCPUs (AMD EPYC).", "another method's or cell's relaxation and displacements, in VASP, with no result: 4,060 s on 16 vCPUs (AMD EPYC).", "PBEsol relaxation and displacements, in VASP, in the small cell (72 atoms): 415 s on 16 vCPUs (AMD EPYC).", "RPBE relaxation and displacements, in VASP, in the small cell (72 atoms): 700 s on 16 vCPUs (Intel Xeon).", "r²SCAN single point at another spin, in VASP, in the small cell (72 atoms): 160 s on 16 vCPUs (AMD EPYC)."]}